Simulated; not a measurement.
{"reaction": "Si(OCH3)3(CH2CH2CH3) + cyclo[OSiH2OSiH2] → Si(OCH3)2(CH2CH2CH3)(OSiH2OSiH2OCH3)", "site": "cyclo[OSiH2OSiH2] stands for a siloxane ring of two Si. The surface is silica.", "what": "Exchange, which opens the ring. It breaks Si–O and Si–O, and makes Si–O and Si–O.", "about": "In area-selective deposition, unwanted growth often starts at a few sites or flaws of the surface that should stay bare. This is one first reaction at such a site, of a precursor, a fragment of one, an inhibitor, a co-reactant or a by-product. The second reactant is a small molecule that stands for one site of a surface, and its other groups only cap the bonds that would go on into the solid. It's free in the gas, so it lacks the solid's stiffness, crowding and neighbouring sites, and a cap that bends round and binds can set a value or a trend. Each molecule is taken as a monomer, though some dimerise, as many of Al's do. The entropies and rates are those of two free molecules, so they don't give a chance of sticking to a surface. The reaction was listed by rule, so the same pair may react faster in another way, and its molecules may never have been made. A complex may be held by a cap, and needn't be the lowest. Formulas show which atoms were joined at the start, and no multiple bonds.", "method": {"program": "PySCF 2.15.1, in Gaussian basis sets with density fitting. Elements beyond Kr have scalar-relativistic core potentials, and lighter ones no relativity.", "search": "The learned potential OrbMol-v2 searched each molecule's shapes, conformers and spins. It sought the path from random guesses with the bonds half made, and by drawing the free molecules together, and followed each saddle down on both sides. Isomers of one complex are taken to interconvert freely.", "structures": "The lowest few forms of each molecule and the lowest path's saddles were relaxed in ωB97X-D3(BJ), in def2-TZVP with def2-SVP on C and H. So were that path's intermediates, and the reactants' complex and the deepest one where the potential binds them by over 34 kJ/mol, in one whole spin. That functional also gave the harmonic vibrations (by finite differences), the dipoles, the Mayer bond orders and the Hirshfeld charges, whose free atoms are spherical, spin-restricted Hartree–Fock ones.", "energies": "Single points on those structures in def2-TZVPD, with no counterpoise correction. ωB97M-V is the main method, and each molecule has the spin that is lowest in it. Open shells are unrestricted, and so is a singlet saddle, pair's complex or molecule with a partly filled d shell, where ωB97X-D3(BJ) finds that lower. Those states were tested for stability only in that functional, from which the others start. The d⁰ molecules of Cr, Ru and Os were tested too, unless a doubt says otherwise, but are taken as open shells only where all four functionals prefer that by 8 kJ/mol or more, since exact exchange favours it. Other singlet molecules are restricted and untested. r²SCAN has no exact exchange, and usually puts barriers too low. Spin–orbit coupling is left out, but for the levels of free O, OH and halogen atoms, which are from separate first-order PBE0 runs in our DFT code.", "thermal_terms": "Ideal gases at 1 bar, of rigid rotors with unscaled harmonic vibrations, each in one conformer. The entropy of modes under about 100 cm⁻¹ is damped by Grimme's formula. All the methods share these terms.", "rates": "Transition-state theory from the free reactants over each saddle, with Eckart's tunnelling. That is in series with their meeting, as hard spheres 5 Å across, and with the products' parting, by detailed balance with such a meeting (or for a single product, with its falling apart at kT/h). They're forward rates, in the limit of high pressure, with any complex in a steady state. An error of 10 kJ/mol changes one eightfold at 300 °C. The shared entropies' error can be tenfold too, and isn't in the spread."}, "known_errors": ["Against measurements on small molecules, ωB97M-V missed three of our five marks. Its reaction enthalpies are off by 7 kJ/mol on average (8%) in 27 cases with no transition metal, which passed, and by 20 (24%) in 14 with one, which missed. Its 16 rates of abstraction are off threefold on average, which passed. Its 12 other rates are off twentyfold, and their changes between like cases by 106%, which missed. The worst are its only two of transition metals: Ti(NMe2)4 with NH3 is ten million times too slow, for no known reason, and Fe(CO)4 with H2, which changes spin, 20,000 times too fast. Its 20 activation energies are off by 7 kJ/mol (42%), which missed. In that order CCSD(T), which lacks that Ti case, is off by 6%, 16%, elevenfold, eightfold and 21%. Four more cases have no calculated rate. Nearly all the rates are of silanes and germanes, and none is of Mo, W, Ru, Rh or Ir, nor of an exchange between centres, a silylation, an addition to an oxo or a transfer of O.", "In 47 random cases with a rate, most of them small, a separate search from other random starts gave one over ten times higher in 1 (2%), by 300,000 times, and over ten times lower in 2.", "DFT refines only the potential's lowest saddle for a stage, unless that fails. ", "No site's model was checked against a measurement on a surface. So a small difference between two sites may be chance."], "molecules": {"Si(OCH3)3(CH2CH2CH3)": {"spin": "singlet", "reacting_bonds": ["Si–O 1.64 Å, order 1.21"], "charges_e": ["Si +0.51"], "dipole_D": 1.36, "symmetry_number": 1}, "cyclo[OSiH2OSiH2]": {"spin": "singlet", "reacting_bonds": ["Si–O 1.68 Å, order 1.06"], "charges_e": ["Si +0.50"], "dipole_D": 0.0, "symmetry_number": 4}, "Si(OCH3)2(CH2CH2CH3)(OSiH2OSiH2OCH3)": {"spin": "singlet", "reacting_bonds": ["Si–O 1.64 Å, order 1.11", "Si–O 1.64 Å, order 1.14"], "charges_e": ["Si +0.52", "Si +0.46"], "dipole_D": 1.02, "symmetry_number": 1}}, "the_parted_bond_in_the_product": "Si–O 3.49 Å, order 0.00", "reaction_enthalpy_at_298_K_kJ_mol": {"ωB97M-V": -161.2, "PW6B95-D3(BJ)": -157.0, "PBE0-D3(BJ)": -159.5, "r²SCAN-D4": -162.4, "range": "5.4 kJ/mol, 3% of their mean size", "signs": "agree"}, "of_which_zero_point_kJ_mol": 5.4, "reaction_entropy_at_298_K_J_mol_K": -158.4, "ωB97M-V_reaction_free_energy_at_1_bar_kJ_mol": {"100 °C": -100.9, "200 °C": -83.4, "300 °C": -65.8, "400 °C": -48.2}, "paths": [{"whole_spin": "singlet", "tries": 224, "path": "The lowest found. A lower one may exist.", "stages": [{"saddle_between": "the reactants' complex and the product, by descents on the potential, whose saddle is like this one", "imaginary_mode_cm-1": "65i", "enthalpy_over_the_free_reactants_at_298_K_kJ_mol": {"ωB97M-V": -8.1, "PW6B95-D3(BJ)": -12.0, "PBE0-D3(BJ)": -7.1, "r²SCAN-D4": -6.2, "range": "5.8 kJ/mol, 69% of their mean size", "signs": "agree"}, "of_which_zero_point_kJ_mol": 9.4, "entropy_at_298_K_J_mol_K": -207.3, "parting": ["Si–O 1.78 Å, order 0.72", "Si–O 1.84 Å, order 0.69"], "forming": ["Si–O 1.92 Å, order 0.61", "Si–O 1.84 Å, order 0.63"], "charge_on_the_first_reactants_atoms_e": 0.09, "structure_Å": "C 0.00 0.00 0.00; H 1.02 -0.33 0.26; H -0.61 -0.07 0.91; H 0.05 1.06 -0.29; C -0.58 -0.87 -1.12; H -1.59 -0.50 -1.38; H 0.03 -0.75 -2.03; C -0.67 -2.36 -0.75; H 0.33 -2.74 -0.51; H -1.28 -2.47 0.16; Si -1.41 -3.35 -2.15; O -1.37 -5.00 -2.09; C -2.45 -5.89 -1.91; H -2.58 -6.15 -0.85; H -3.39 -5.47 -2.29; H -2.23 -6.82 -2.47; O -3.06 -3.06 -1.93; C -3.71 -3.19 -0.68; H -4.74 -3.53 -0.84; H -3.21 -3.92 -0.02; H -3.74 -2.22 -0.15; O -1.54 -2.56 -3.74; C -2.67 -1.87 -4.29; H -3.52 -2.56 -4.35; H -2.38 -1.53 -5.30; H -2.92 -1.02 -3.65; O 0.32 -3.48 -2.96; Si 1.38 -4.61 -3.58; H 0.94 -6.02 -3.47; H 2.73 -4.44 -2.99; O 1.20 -3.95 -5.07; Si 0.07 -2.74 -4.63; H -0.66 -2.70 -5.93; H 0.72 -1.42 -4.43"}], "lowest_complexes_found": [{"what": "the reactants' complex", "enthalpy_over_the_free_reactants_at_298_K_kJ_mol": {"ωB97M-V": -36.1, "PW6B95-D3(BJ)": -36.6, "PBE0-D3(BJ)": -33.2, "r²SCAN-D4": -33.5, "range": "3.4 kJ/mol, 10% of their mean size", "signs": "agree"}, "entropy_at_298_K_J_mol_K": -173.1, "parting": ["Si–O 1.68 Å, order 0.95", "Si–O 1.70 Å, order 0.94"], "forming": ["Si–O 2.80 Å, order 0.05", "Si–O 2.13 Å, order 0.32"], "charge_on_the_first_reactants_atoms_e": 0.18}]}], "rates": {"°C": [100, 200, 300, 400], "log10_rate_constant_cm3_per_molecule_and_s": {"ωB97M-V": [-16.1, -16.1, -16.1, -16.1], "PW6B95-D3(BJ)": [-15.6, -15.7, -15.8, -15.8], "PBE0-D3(BJ)": [-16.2, -16.2, -16.2, -16.1], "r²SCAN-D4": [-16.4, -16.3, -16.3, -16.2], "range": [0.8, 0.6, 0.5, 0.4]}, "ωB97M-V_log10_chance_per_collision": [-6.6, -6.6, -6.7, -6.7], "ωB97M-V_limited_at_300_°C_by": "a saddle", "ωB97M-V_tunnelling_factor_at_the_highest_saddle": [1.0, 1.0, 1.0, 1.0]}, "doubts": ["Some of these results are doubtful; see the notes after them."], "notes_on_the_results": {"doubts": ["Its highest saddle lies below the free reactants in electronic energy, where transition-state theory overstates the rate. No barrier was sought on the way into the complex before it."]}, "run_times": ["search over shapes, conformers and spins, with the learned potential OrbMol-v2, 2 runs (26 to 34 atoms): 118 to 190 s each on 16 vCPUs (AMD EPYC, Intel Xeon).", "ωB97X-D3(BJ) relaxations and vibrations, and single points in four functionals, in PySCF, 2 runs (8 to 26 atoms): 87 to 1,726 s each on 8 vCPUs (AMD EPYC).", "search over shapes, conformers and spins, with the learned potential OrbMol-v2 (8 atoms): 16 s on 4 vCPUs (AMD EPYC).", "ωB97X-D3(BJ) relaxations and vibrations, and single points in four functionals, in PySCF (34 atoms): 2,875 s on 32 vCPUs (Intel Xeon).", "search for a reaction's path, with the learned potential OrbMol-v2, 2 runs (34 atoms): 2,419 to 3,230 s each on 16 vCPUs (AMD EPYC).", "ωB97X-D3(BJ) saddle search and vibrations, and single points in four functionals, in PySCF (34 atoms): 4,019 s on 32 vCPUs (AMD EPYC).", "ωB97X-D3(BJ) relaxation of a complex, its vibrations, and single points in four functionals, in PySCF (34 atoms): 3,654 s on 32 vCPUs (AMD EPYC)."]}